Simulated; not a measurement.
{"property": "ideal tensile strength", "host": "NbN", "host_structure": "rock-salt", "load": "tension along [1 0 0]", "hydrostatic_pressure_GPa": 4, "series": ["The ideal strength of rock-salt NbN in tension along [1 0 0], by pressure"], "definition": "The crystal is stretched along [1 0 0], which is z, with its atoms and the other five stresses relaxed. The x axis is along [0 1 0]. The pressure, which is negative in tension, is applied first and kept. Strains are from that state, and stresses are beyond it. The ideal strength is the first peak of the true stress against the engineering strain, along a path that keeps the cell's periodicity and the symmetry that the load leaves. It is an upper bound for a crystal with no defects, and real ones usually fail far below it.", "method": "r²SCAN, PBEsol and RPBE each relaxed the crystal and followed its own path, in VASP 6.6.1 (a patched build), in a cell of 2 atoms with 6,859 k-points and Methfessel–Paxton smearing of 0.2 eV. All values are from plane waves to 600 eV and the PAW datasets Nb_sv_GW and N_GW_new. Stresses were corrected for the basis's Pulay stress. An optimiser of ours relaxed whatever the load's symmetry leaves free, until what was left should change the stress by about 1% or 0.02 GPa, though a point, even the peak, can be some 6% high where the crystal is about to give way. The highest point was then nudged, within that symmetry, and relaxed again more tightly. A fall of under 2% or 0.12 GPa isn't counted as a peak. The peak is the highest calculated point, so its strain can be off by half a step, and its stress can be about 2% low. The runs had no spin, and at the highest stress a start from parallel moments found no lower state. There is no spin–orbit coupling, zero-point motion or temperature.", "known_errors": "Values of this sort haven't been checked against measurements. In a sample of cases, a finer k-mesh with less smearing moved most peaks by under 1%, but several metals' by up to 7%. Where a curve pauses, the mesh can also decide whether that pause counts as the first peak, and so change the value severalfold. Single points in a second code, our DFT code, on the same structures gave most peak stresses within 2%, and all over 1 GPa within 6%. A metal's first slope is less certain than its peak. ", "doubts": ["Some of these results are doubtful; see the notes after them."], "peak_stress_GPa": {"r2SCAN": 33.1, "PBEsol": 34.8, "RPBE": 28.2}, "agreement": "The methods span 6.6 GPa, or 21% of their mean size.", "strain_at_the_peak_percent": {"r2SCAN": 12.5, "PBEsol": 12.5, "RPBE": 12.5}, "how_the_path_ends": {"r2SCAN, PBEsol and RPBE": "The stress passes through a smooth peak."}, "earlier_instability": "Whether a distortion that the path forbids sets in earlier wasn't tested.", "unstrained_crystal": {"space_group": "Fm-3m (225)", "conventional_cell_to_which_the_indices_refer": {"r2SCAN": {"a_ang": 4.393}, "PBEsol": {"a_ang": 4.363}, "RPBE": {"a_ang": 4.422}}, "structure_r2SCAN": {"cell_ang": [[2.197, 2.197, 0.0], [0.0, 2.197, 2.197], [2.197, 0.0, 2.197]], "atoms_ang": ["Nb 0.000 0.000 0.000", "N 2.197 2.197 2.197"]}}, "path_r2SCAN": {"columns": ["strain_percent", "stress_GPa", "enthalpy_meV_per_atom", "volume_change_percent", "strain_along_x_percent", "strain_along_y_percent", "the_Nb–N_bond_that_stretches_most_ang"], "rows": ["0.0 | 0.01 | 0.0 | 0.0 | 0.0 | 0.0 | 2.197", "1.0 | 6.41 | 2.2 | 0.7 | -0.2 | -0.2 | 2.219", "2.5 | 14.3 | 12.5 | 1.7 | -0.4 | -0.4 | 2.252", "5.0 | 23.7 | 44.0 | 3.2 | -0.8 | -0.8 | 2.307", "7.5 | 28.9 | 87.1 | 4.8 | -1.3 | -1.3 | 2.362", "10.0 | 32.2 | 136.4 | 6.4 | -1.7 | -1.7 | 2.416", "12.5 | 33.1 | 188.8 | 7.9 | -2.1 | -2.1 | 2.471", "15.0 | 32.7 | 241.0 | 9.5 | -2.4 | -2.4 | 2.526", "17.5 | 31.7 | 291.6 | 11.0 | -2.8 | -2.8 | 2.581"]}, "path_PBEsol_strain_percent_and_stress_GPa": "0.0 0.0; 1.0 6.82; 2.5 15.0; 5.0 24.9; 7.5 30.5; 10.0 33.7; 12.5 34.8; 15.0 34.4; 17.5 33.7", "path_RPBE_strain_percent_and_stress_GPa": "0.0 0.0; 1.0 5.8; 2.5 12.7; 5.0 20.8; 7.5 25.1; 10.0 27.6; 12.5 28.2; 15.0 27.7; 17.5 27.0", "at_the_highest_stress_r2SCAN": {"space_group": "I4/mmm (139)", "stresses_xx_yy_zz_yz_xz_xy_GPa_tension_positive": [-0.02, -0.02, 33.1, 0.0, 0.0, 0.0], "bonds_in_the_cell_with_their_lengths_unstrained_and_here_ang": ["2 Nb–N: 2.20 to 2.47", "4 Nb–N: 2.20 to 2.15"], "structure": {"cell_ang": [[2.151, 2.151, 0.0], [0.0, 2.151, 2.471], [2.151, 0.0, 2.471]], "atoms_ang": ["Nb 0.000 0.000 0.000", "N 2.151 2.151 2.471"]}}, "notes_on_the_results": {"doubts": ["In r²SCAN this structure is unstable, or nearly so, even with no load: its lowest phonon is 10.63i THz at q = (1, 0, 0), and its stiffness's least eigenvalue 65 GPa. So the values are those of a crystal that may distort only as far as its cell and symmetry allow."]}, "run_times": ["r²SCAN relaxation of the crystal, in VASP, 2 runs (2 atoms): 63 to 236 s each on 16 vCPUs (AMD EPYC).", "r²SCAN relaxations along the path, in VASP (2 atoms): 530 s on 16 vCPUs (Intel Xeon).", "r²SCAN single point at the peak, and a trial of moments, in VASP (2 atoms): 107 s on 16 vCPUs (Intel Xeon).", "r²SCAN phonons and stiffness of the unstrained crystal, in VASP (32 atoms): 1,717 s on 32 vCPUs (AMD EPYC).", "PBEsol relaxation of the crystal, in VASP (2 atoms): 34 s on 16 vCPUs (AMD EPYC).", "PBEsol relaxations along the path, in VASP (2 atoms): 230 s on 16 vCPUs (AMD EPYC).", "RPBE relaxation of the crystal, in VASP (2 atoms): 24 s on 16 vCPUs (AMD EPYC).", "RPBE relaxations along the path, in VASP (2 atoms): 235 s on 16 vCPUs (Intel Xeon)."]}